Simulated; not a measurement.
{"material": "NbRh3", "structure_type": "space group Pm-3m", "space_group": "Pm-3m (221)", "method": "Plane-wave PAW DFT, on a perfect, fully ordered crystal. r²SCAN, PBEsol and RPBE each relaxed it at 0 K within its space group, and searched its primitive cell for a lower electronic or magnetic state. Each keeps its own lattice. The main method is r²SCAN, whose lattice and moments any further method takes, with no such search. Spin–orbit coupling is left out unless it's named. The values are thermal means at 295 K over the interpolated bands' Fermi surface, of both spins. ρλ is the resistivity times the mean free path if every state has the same path, and at equal specularity and reflection a lower one usually means that walls and grain boundaries cost less. Its mean is that of the mean conductivity. The ballistic conductance is per area of the named plane. Sheets are counted in the double-zone scheme where the space group sticks bands together. A separate HSE06 run did search for a lower state, and the doubts give its result. These values have no lab check of their own.", "conventional_cell_by_method": {"r²SCAN": {"a_A": 3.8667}, "PBEsol": {"a_A": 3.8455}, "RPBE": {"a_A": 3.9135}}, "primitive_cell_in_r²SCAN": {"vectors_A": [[3.8667, 0.0, 0.0], [0.0, 3.8667, 0.0], [0.0, 0.0, 3.8667]], "fractional_sites": [["Nb", 0.0, 0.0, 0.0], ["Rh", 0.0, 0.5, 0.5], ["Rh", 0.5, 0.0, 0.5], ["Rh", 0.5, 0.5, 0.0]]}, "by_method": {"r²SCAN": {"rho_lambda_1e-16_ohm_m2": 9.44, "ballistic_conductance_1e15_S_m2": {"(001)": 0.811, "(110)": 0.78, "(111)": 0.789, "mean over all planes": 0.794}, "area_of_both_spins_per_A2": 32.4, "mean_speed_1e5_m_s": 6.41, "states_per_eV_and_atom": 0.501}, "PBEsol": {"rho_lambda_1e-16_ohm_m2": 9.19, "ballistic_conductance_1e15_S_m2": {"(001)": 0.832, "(110)": 0.802, "(111)": 0.81, "mean over all planes": 0.816}, "area_of_both_spins_per_A2": 33.3, "mean_speed_1e5_m_s": 6.21, "states_per_eV_and_atom": 0.525}, "RPBE": {"rho_lambda_1e-16_ohm_m2": 9.44, "ballistic_conductance_1e15_S_m2": {"(001)": 0.81, "(110)": 0.781, "(111)": 0.789, "mean over all planes": 0.795}, "area_of_both_spins_per_A2": 32.4, "mean_speed_1e5_m_s": 5.82, "states_per_eV_and_atom": 0.578}, "r²SCAN with spin–orbit coupling": {"rho_lambda_1e-16_ohm_m2": 9.53, "ballistic_conductance_1e15_S_m2": {"(001)": 0.804, "(110)": 0.772, "(111)": 0.782, "mean over all planes": 0.787}, "area_of_both_spins_per_A2": 32.1, "mean_speed_1e5_m_s": 6.36, "states_per_eV_and_atom": 0.5}, "LAK": {"rho_lambda_1e-16_ohm_m2": 9.54, "ballistic_conductance_1e15_S_m2": {"(001)": 0.805, "(110)": 0.772, "(111)": 0.781, "mean over all planes": 0.786}, "area_of_both_spins_per_A2": 32.1, "mean_speed_1e5_m_s": 6.46, "states_per_eV_and_atom": 0.491}, "TASK": {"rho_lambda_1e-16_ohm_m2": 9.01, "ballistic_conductance_1e15_S_m2": {"(001)": 0.848, "(110)": 0.819, "(111)": 0.827, "mean over all planes": 0.833}, "area_of_both_spins_per_A2": 33.9, "mean_speed_1e5_m_s": 6.58, "states_per_eV_and_atom": 0.514}, "HSE06": {"rho_lambda_1e-16_ohm_m2": 10.7, "ballistic_conductance_1e15_S_m2": {"(001)": 0.715, "(110)": 0.693, "(111)": 0.697, "mean over all planes": 0.701}, "area_of_both_spins_per_A2": 28.6, "mean_speed_1e5_m_s": 7.7, "states_per_eV_and_atom": 0.364}}, "mean_rho_lambda": {"range_across_methods_as_percent_of_their_mean": 18.0, "over_copper's_in_the_same_functional": {"r²SCAN": 1.44, "PBEsol": 1.41, "RPBE": 1.36, "r²SCAN with spin–orbit coupling": 1.45, "LAK": 1.45, "TASK": 1.37, "HSE06": 1.62}}, "sheets_in_r²SCAN_at_0_K_with_at_least_1_percent_of_the_area": [{"copies": 1, "form": "closed, around holes", "percent_of_the_area": 21.0, "mean_speed_1e5_m_s": 7.63}, {"copies": 3, "form": "closed, around electrons", "percent_of_the_area": 46.0, "mean_speed_1e5_m_s": 4.96}, {"copies": 1, "form": "closed, around holes", "percent_of_the_area": 9.7, "mean_speed_1e5_m_s": 4.28}, {"copies": 1, "form": "closed, around holes", "percent_of_the_area": 6.4, "mean_speed_1e5_m_s": 9.33}, {"copies": 1, "form": "closed, around holes", "percent_of_the_area": 6.0, "mean_speed_1e5_m_s": 8.92}, {"copies": 1, "form": "closed, around holes", "percent_of_the_area": 5.3, "mean_speed_1e5_m_s": 8.54}, {"copies": 1, "form": "closed, around holes", "percent_of_the_area": 2.9, "mean_speed_1e5_m_s": 9.62}, {"copies": 1, "form": "closed, around holes", "percent_of_the_area": 1.5, "mean_speed_1e5_m_s": 8.52}, {"copies": 1, "form": "closed, around holes", "percent_of_the_area": 1.5, "mean_speed_1e5_m_s": 8.56}], "percent_of_the_projected_states_within_0.1_eV_of_the_Fermi_level_in_r²SCAN": {"Nb s": 3, "Nb p": 1, "Nb d": 12, "Rh s": 3, "Rh p": 4, "Rh d": 77}, "notes_on_the_results": {"doubts": ["In HSE06 the program warned of a possible lower state, with a gap or unpaired spins, though true metals can get that warning too. A search of the primitive cell found none."]}, "run_times": ["r²SCAN relaxation of the crystal, with a search for lower electronic states, in the DFT code (4 atoms): 76 s on 32 vCPUs (Intel Xeon).", "PBEsol relaxation of the crystal, with a search for lower electronic states, in the DFT code (4 atoms): 18 s on 32 vCPUs (Intel Xeon).", "RPBE relaxation of the crystal, with a search for lower electronic states, in the DFT code (4 atoms): 45 s on 32 vCPUs (Intel Xeon).", "r²SCAN Fermi surface, in the DFT code (4 atoms): 13 s on 16 vCPUs (Intel Xeon).", "PBEsol Fermi surface, in the DFT code (4 atoms): 8 s on 16 vCPUs (Intel Xeon 6975P-C).", "RPBE Fermi surface, in the DFT code (4 atoms): 14 s on 16 vCPUs (Intel Xeon).", "r²SCAN with spin–orbit coupling Fermi surface, in the DFT code (4 atoms): 17 s on 16 vCPUs (Intel Xeon 6975P-C).", "LAK Fermi surface, in the DFT code (4 atoms): 10 s on 16 vCPUs (Intel Xeon 6975P-C).", "TASK Fermi surface, in the DFT code (4 atoms): 10 s on 16 vCPUs (Intel Xeon 6975P-C).", "HSE06 Fermi surface, in the DFT code (4 atoms): 26 s on 16 vCPUs (Intel Xeon 6975P-C).", "HSE06 Fermi surface after a search for lower electronic states, in the DFT code (4 atoms): 99 s on 16 vCPUs (Intel Xeon)."]}